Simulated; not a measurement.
{"material": "amorphous Sb₂₅Se₇₅", "family": "chalcogenide glasses", "design": {"Ge": 0, "As": 0, "Sb": 25, "Si": 0, "Ga": 0, "chalcogens": {"Se": 100}}, "nominal_atomic_percent": {"Sb": 25, "Se": 75.0}, "method": "One small cell of this glass. Two learned potentials were used, both NEPs fitted to r²SCAN-D3. The second is the first, fitted further with 1,739 structures of Sb with S, Se or Te. The second quenched this cell from the melt, at the density of its own larger glasses. The first's quench, which is also among the runs, only gave the glass's own record its density. r²SCAN-D3 in the DFT code relaxed the atoms without spin, with the volume held, and HSE06 was run on the result. A gap lies between a cell's highest filled and lowest empty levels at Γ. The gap without tail states leaves about four orbitals per hundred atoms out of each band. The formation energy is from the elements' crystals, with no correction. The quench is many orders of magnitude faster than any real melt's, and the glass has no hydrogen or pores, so a deposited film may be denser or lighter. This composition may crystallise or unmix when it is really melted. The potentials' structures are approximate, which can leave the gaps a little too narrow, and the second's haven't been compared with measurements. No glass with Sb and without Ge was compared with measurements.", "check_against_measurements": "None of these values has been checked against measurements.", "atoms_in_the_cell": {"Sb": 20, "Se": 60}, "shows_crystalline_order": false, "formation_energy_ev_per_atom": -0.089, "r2scan_gap_ev": null, "r2scan_gap_without_tail_states_ev": 1.556, "hse06_gap_ev": null, "hse06_gap_without_tail_states_ev": 2.053, "relaxation": {"converged": true, "largest_force_left_ev_per_angstrom": 0.032}, "structure_from_the_learned_potential": {"cubic_cell_side_angstrom": 13.539, "positions_angstrom": {"Sb": [[12.373, 7.681, 11.476], [1.09, 1.054, 8.789], [11.155, 2.891, 12.955], [8.01, 0.968, 1.063], [11.655, 9.484, 2.221], [8.508, 12.378, 4.156], [8.194, 8.315, 5.044], [4.094, 5.78, 11.673], [8.035, 6.453, 11.378], [4.617, 2.835, 2.077], [12.681, 8.608, 7.664], [5.403, 9.269, 0.003], [9.157, 10.688, 7.583], [13.29, 12.59, 3.196], [5.391, 11.587, 2.866], [12.464, 12.548, 11.335], [8.384, 5.159, 2.874], [1.475, 2.991, 0.233], [1.487, 7.697, 0.739], [2.662, 11.113, 9.989]], "Se": [[5.79, 13.319, 9.943], [7.678, 2.582, 8.204], [5.324, 6.933, 9.6], [5.038, 11.398, 8.903], [3.216, 8.278, 7.001], [0.702, 8.104, 9.697], [10.163, 2.513, 5.578], [9.821, 12.223, 11.718], [12.315, 1.637, 5.813], [0.733, 6.223, 5.361], [6.597, 3.026, 0.382], [7.842, 8.459, 7.636], [6.43, 11.227, 5.283], [12.298, 4.6, 2.477], [0.286, 10.074, 3.515], [11.15, 12.014, 1.836], [5.854, 5.468, 5.625], [4.594, 11.829, 13.091], [7.936, 9.099, 11.087], [1.15, 11.46, 7.8], [4.465, 9.185, 2.429], [7.05, 0.962, 3.514], [10.317, 9.893, 5.322], [9.945, 6.347, 13.264], [2.347, 1.37, 4.766], [3.562, 6.282, 8.155], [13.167, 6.633, 3.282], [0.474, 3.005, 2.698], [2.42, 11.468, 5.811], [1.398, 3.471, 9.91], [12.63, 4.206, 10.024], [7.783, 11.039, 1.985], [5.882, 5.892, 3.313], [3.711, 13.42, 5.984], [2.662, 7.462, 4.849], [3.182, 1.098, 0.778], [9.34, 1.765, 11.388], [12.027, 12.857, 5.496], [12.212, 4.832, 7.796], [11.226, 10.214, 9.108], [6.168, 6.273, 13.209], [5.099, 3.296, 11.114], [6.564, 12.59, 12.054], [9.496, 6.045, 5.024], [3.125, 8.565, 12.374], [13.142, 9.446, 13.401], [2.124, 13.489, 10.928], [3.228, 4.836, 0.997], [5.256, 3.2, 5.734], [9.165, 3.492, 9.764], [3.973, 3.08, 9.149], [8.984, 1.05, 7.007], [12.76, 0.82, 13.237], [12.116, 0.672, 9.395], [10.885, 6.714, 8.197], [8.872, 7.409, 1.543], [10.094, 2.354, 1.744], [2.895, 3.367, 5.896], [9.604, 10.024, 12.518], [0.388, 5.956, 12.69]]}}, "structure_relaxed_by_dft": {"cubic_cell_side_angstrom": 13.539, "positions_angstrom": {"Sb": [[12.593, 7.271, 11.145], [1.072, 0.807, 8.712], [11.107, 2.798, 13.265], [7.708, 0.946, 1.122], [11.952, 9.658, 1.714], [8.465, 12.453, 4.401], [8.301, 8.413, 5.035], [4.5, 5.475, 11.466], [8.264, 6.856, 11.243], [4.551, 3.107, 2.272], [12.614, 8.368, 7.449], [5.474, 9.669, 13.516], [9.286, 10.497, 7.954], [13.159, 12.856, 2.944], [5.4, 11.592, 3.118], [12.245, 12.689, 11.22], [8.494, 5.428, 2.616], [1.59, 3.331, 0.083], [1.734, 8.349, 0.614], [2.058, 10.666, 9.915]], "Se": [[5.369, 12.733, 9.691], [7.615, 2.721, 8.484], [5.803, 5.991, 9.204], [4.608, 10.607, 9.13], [3.506, 7.902, 6.871], [0.786, 7.527, 9.232], [9.73, 2.196, 5.406], [9.599, 12.6, 11.61], [12.031, 1.893, 5.705], [0.672, 6.238, 5.36], [6.509, 3.184, 0.562], [8.101, 8.223, 7.646], [6.437, 11.265, 5.555], [12.198, 4.743, 2.76], [0.197, 10.341, 3.472], [10.983, 12.053, 1.734], [6.29, 5.041, 5.721], [4.631, 12.194, 13.44], [8.035, 9.477, 10.786], [0.865, 11.257, 7.57], [4.61, 9.152, 2.36], [6.779, 0.964, 3.536], [10.242, 10.113, 5.424], [9.976, 7.006, 13.237], [2.402, 1.508, 4.746], [3.656, 5.899, 8.214], [13.289, 6.766, 3.259], [0.327, 3.134, 2.425], [2.454, 11.379, 5.835], [1.519, 3.074, 9.949], [12.216, 4.626, 10.702], [7.828, 11.222, 2.193], [6.029, 5.835, 3.494], [3.663, 13.348, 5.904], [2.922, 6.907, 4.876], [2.924, 1.368, 1.088], [9.141, 2.036, 11.72], [12.293, 13.115, 5.395], [12.426, 4.653, 8.359], [11.495, 9.958, 9.199], [6.399, 6.474, 12.971], [4.945, 2.877, 11.457], [6.344, 12.616, 11.831], [9.602, 6.137, 4.825], [3.413, 8.717, 12.22], [13.53, 10.019, 13.146], [1.959, 13.099, 10.819], [3.36, 5.088, 0.998], [5.22, 3.032, 5.936], [9.297, 3.537, 9.832], [3.814, 2.874, 9.365], [8.658, 1.039, 7.154], [12.888, 0.933, 13.033], [12.042, 0.679, 9.168], [10.882, 6.363, 7.914], [8.672, 7.804, 1.507], [10.018, 1.904, 1.913], [2.817, 3.314, 6.16], [9.56, 10.352, 12.399], [0.634, 6.305, 12.948]]}}, "notes_on_the_results": {"why_null": "Values of r2scan_gap_ev and hse06_gap_ev that aren't known to be sound are left out."}, "run_times": ["the first learned potential's quench at 0.5 K/ps in LAMMPS, 4 melts to a run, 4 runs (400 atoms): 5,513 to 5,939 s each on 4 vCPUs (AMD EPYC).", "the second learned potential's quench at 0.5 K/ps in LAMMPS, 16 melts to a run: 7,850 s on 16 vCPUs (AMD EPYC).", "the second learned potential's quench of small cells in LAMMPS, 6 cells to a run: 116 s on 8 vCPUs (AMD EPYC).", "r²SCAN-D3 relaxation of the atoms in the DFT code, 6 cells to a run: 620 s on 16 vCPUs (Intel Xeon).", "HSE06 single point, 6 cells to a run: 194 s on 16 vCPUs (Intel Xeon).", "r²SCAN-D3 single point, 6 cells to a run: 44 s on 16 vCPUs (Intel Xeon)."]}